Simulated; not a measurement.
{"series": "On bare NiO(100), M(CH₃)₃ converts the oxide: one Ni atom leaves with CH₃ ligands, and the rest of the reagent stays", "what_changes": "the central atom M", "about": "These values are gathered from the members' own records, and the series may have further members that aren't given here. A pair of members is compared in the methods that have both. The methods disagree on it if two put it in opposite orders, each by more than any stated margin, and it's otherwise too close to tell if one is within that margin. Signs are counted likewise. A percentage is null where the mean size is within the margin. Agreement between methods doesn't show that they're right.", "quantities": [{"quantity": "the energy of the conversion, in eV", "methods_and_checks": ["A model of a step in thermal atomic layer etching. Materials and reagents are varied systematically, so this pair needn't be a known or workable etch. Each value is the energy of its equation's right side less the left, so a large positive one is a very unfavourable step. What isn't in square brackets is a gas. Each gas is the one written molecule, though some would condense or form dimers, as those of Al and Ga do strongly. A conversion counts from the free reagent and the bare surface, so it includes the binding of all that stays. The merely adsorbed reagent may lie far lower, so a negative value doesn't show that the oxide is etched. Plane-wave PAW DFT, with no zero-point terms. Learned potentials proposed the structures, r²SCAN+rVV10 converged them, and any other method is a single point on those. RPBE has no dispersion term, so can put a state that dispersion binds, as it does a large adsorbed molecule, far too high. This sort of step hasn't been checked against measurements on surfaces. With two or more ligands on the atom, one search alone can miss a far lower form. "], "members": [{"member": "Al", "note": "[surface] + Al(CH₃)₃ → [converted surface, 1 CH₃] + Ni(CH₃)₂. In r²SCAN+rVV10 another spin of Ni(CH₃)₂ lies within 0.3 eV, which the other methods didn't calculate and may prefer. The Ni ion's spin changes, on which methods differ much. HSE06-D3(BJ) is less sure here.", "r²SCAN+rVV10": -0.37, "HSE06-D3(BJ)": -0.24, "rev-vdW-DF2": -1.26, "RPBE": -0.96, "ωB97M-V": -0.21}, {"member": "B", "note": "[surface] + B(CH₃)₃ → [converted surface, 1 CH₃] + Ni(CH₃)₂. In r²SCAN+rVV10 another spin of Ni(CH₃)₂ lies within 0.3 eV, which the other methods didn't calculate and may prefer. The Ni ion's spin changes, on which methods differ much. HSE06-D3(BJ) is less sure here.", "r²SCAN+rVV10": 2.49, "HSE06-D3(BJ)": 2.81, "rev-vdW-DF2": 1.03, "RPBE": 1.17, "ωB97M-V": 2.87}, {"member": "Ga", "note": "[surface] + Ga(CH₃)₃ → [converted surface, 1 CH₃] + Ni(CH₃)₂. In r²SCAN+rVV10 another spin of Ni(CH₃)₂ lies within 0.3 eV, which the other methods didn't calculate and may prefer. The Ni ion's spin changes, on which methods differ much. HSE06-D3(BJ) is less sure here.", "r²SCAN+rVV10": 1.21, "HSE06-D3(BJ)": 1.46, "rev-vdW-DF2": 0.3, "RPBE": 0.62, "ωB97M-V": 1.52}], "agreement": {"margin": 0.03, "all methods but RPBE": {"on_each_member's_sign": {"agree": 3, "disagree": 0}, "on_each_pair's_order": {"agree": 3, "disagree": 0}}, "all methods": {"on_each_member's_sign": {"agree": 3, "disagree": 0}, "on_each_pair's_order": {"agree": 3, "disagree": 0}}, "HSE06-D3(BJ) against r²SCAN+rVV10": {"on_each_member's_sign": {"agree": 3, "disagree": 0}, "on_each_pair's_order": {"agree": 3, "disagree": 0}, "mean_difference": 0.233, "mean_absolute_difference_as_percent_of_the_mean_size": 17.2, "mean_absolute_difference_in_changes_between_members_as_percent_of_their_mean_size": 6.6}, "rev-vdW-DF2 against r²SCAN+rVV10": {"on_each_member's_sign": {"agree": 3, "disagree": 0}, "on_each_pair's_order": {"agree": 3, "disagree": 0}, "mean_difference": -1.09, "mean_absolute_difference_as_percent_of_the_mean_size": 80.1, "mean_absolute_difference_in_changes_between_members_as_percent_of_their_mean_size": 19.9}, "ωB97M-V against r²SCAN+rVV10": {"on_each_member's_sign": {"agree": 3, "disagree": 0}, "on_each_pair's_order": {"agree": 3, "disagree": 0}, "mean_difference": 0.283, "mean_absolute_difference_as_percent_of_the_mean_size": 20.9, "mean_absolute_difference_in_changes_between_members_as_percent_of_their_mean_size": 7.7}, "RPBE against r²SCAN+rVV10": {"on_each_member's_sign": {"agree": 3, "disagree": 0}, "on_each_pair's_order": {"agree": 3, "disagree": 0}, "mean_difference": -0.833, "mean_absolute_difference_as_percent_of_the_mean_size": 61.4, "mean_absolute_difference_in_changes_between_members_as_percent_of_their_mean_size": 25.5}}}]}